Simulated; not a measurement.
{"reaction": "AlH(CH3)2 + HN(CH3)2 → Al(N(CH3)2)(CH3)2 + H2", "what": "Protolysis in the gas: the N(CH3)2 of HN(CH3)2 takes the place of H on Al, and that leaves with its H.", "about": "One reaction of two uncharged molecules in the gas. The first is a precursor for atomic layer or chemical vapour deposition, a fragment of one or the product of its earlier exchanges, and the other a co-reactant, etchant, by-product or radical that it may meet. Such reactions run where doses overlap, and are only analogues of those on a surface. The reaction was listed by rule, so the same pair may react faster in another way, and its molecules may never have been made. Each is taken as a monomer, though some, such as BH3 and many of Al's, dimerise. Formulas show which atoms are joined, and no multiple bonds.", "method": {"program": "PySCF 2.15.1, in Gaussian basis sets with density fitting. Elements beyond Kr have scalar-relativistic core potentials, and lighter ones no relativity.", "search": "The learned potential OrbMol-v2 searched each molecule's shapes, conformers and spins. It sought the path from random guesses with the bonds half made, and by drawing the free molecules together, and followed each saddle down on both sides. Isomers of one complex are taken to interconvert freely.", "structures": "The lowest few forms of each molecule and the lowest path's saddles were relaxed in ωB97X-D3(BJ), in def2-TZVP with def2-SVP on C and H. So were that path's intermediates, and the reactants' complex and the deepest one where the potential binds them by over 34 kJ/mol, in one whole spin. That functional also gave the harmonic vibrations (by finite differences), the dipoles, the Mayer bond orders and the Hirshfeld charges, whose free atoms are spherical, spin-restricted Hartree–Fock ones.", "energies": "Single points on those structures in def2-TZVPD, with no counterpoise correction. ωB97M-V is the main method, and each molecule has the spin that is lowest in it. Open shells are unrestricted, and so is a singlet saddle, pair's complex or molecule with a partly filled d shell, where ωB97X-D3(BJ) finds that lower. Those states were tested for stability only in that functional, from which the others start. The d⁰ molecules of Cr, Ru and Os were tested too, unless a doubt says otherwise, but are taken as open shells only where all four functionals prefer that by 8 kJ/mol or more, since exact exchange favours it. Other singlet molecules are restricted and untested. r²SCAN has no exact exchange, and usually puts barriers too low. Spin–orbit coupling is left out, but for the levels of free O, OH and halogen atoms, which are from separate first-order PBE0 runs in our DFT code.", "CCSD(T)": "On restricted Hartree–Fock orbitals with a frozen core, in def2-TZVPP, plus MP2's change on going to def2-QZVPP. It isn't extrapolated to a complete basis. Transition metals' outer s and p shells, and the d shells of Ga to Br and In to I, are correlated in these valence bases with no counterpoise correction, which overbinds their saddles and complexes (by up to 26 kJ/mol, or 39%, in a few tests in MP2).", "thermal_terms": "Ideal gases at 1 bar, of rigid rotors with unscaled harmonic vibrations, each in one conformer. The entropy of modes under about 100 cm⁻¹ is damped by Grimme's formula. All the methods share these terms.", "rates": "Transition-state theory from the free reactants over each saddle, with Eckart's tunnelling. That is in series with their meeting, as hard spheres 5 Å across, and with the products' parting, by detailed balance with such a meeting (or for a single product, with its falling apart at kT/h). They're forward rates, in the limit of high pressure, with any complex in a steady state. An error of 10 kJ/mol changes one eightfold at 300 °C. The shared entropies' error can be tenfold too, and isn't in the spread."}, "known_errors": ["Against measurements on small molecules, ωB97M-V missed three of our five marks. Its reaction enthalpies are off by 7 kJ/mol on average (8%) in 27 cases with no transition metal, which passed, and by 20 (24%) in 14 with one, which missed. Its 16 rates of abstraction are off threefold on average, which passed. Its 12 other rates are off twentyfold, and their changes between like cases by 106%, which missed. The worst are its only two of transition metals: Ti(NMe2)4 with NH3 is ten million times too slow, for no known reason, and Fe(CO)4 with H2, which changes spin, 20,000 times too fast. Its 20 activation energies are off by 7 kJ/mol (42%), which missed. In that order CCSD(T), which lacks that Ti case, is off by 6%, 16%, elevenfold, eightfold and 21%. Four more cases have no calculated rate. Nearly all the rates are of silanes and germanes, and none is of Mo, W, Ru, Rh or Ir, nor of an exchange between centres, a silylation, an addition to an oxo or a transfer of O.", "In 47 random cases with a rate, most of them small, a separate search from other random starts gave one over ten times higher in 1 (2%), by 300,000 times, and over ten times lower in 2.", "DFT refines only the potential's lowest saddle for a stage, unless that fails. "], "molecules": {"AlH(CH3)2": {"spin": "singlet", "reacting_bonds": ["Al–H 1.59 Å, order 0.94"], "charges_e": ["Al +0.55"], "dipole_D": 0.75, "symmetry_number": 2}, "HN(CH3)2": {"spin": "singlet", "reacting_bonds": ["H–N 1.01 Å, order 0.98"], "dipole_D": 1.07, "symmetry_number": 1}, "Al(N(CH3)2)(CH3)2": {"spin": "singlet", "reacting_bonds": ["Al–N 1.78 Å, order 1.14"], "charges_e": ["Al +0.57"], "dipole_D": 0.17, "symmetry_number": 2}, "H2": {"spin": "singlet", "reacting_bonds": ["H–H 0.76 Å, order 1.00"], "dipole_D": 0.0, "symmetry_number": 2}}, "reaction_enthalpy_at_298_K_kJ_mol": {"ωB97M-V": -86.6, "PW6B95-D3(BJ)": -87.0, "PBE0-D3(BJ)": -82.9, "r²SCAN-D4": -93.3, "CCSD(T)": -90.1, "range": "10.4 kJ/mol, 12% of their mean size", "signs": "agree"}, "of_which_zero_point_kJ_mol": -15.6, "reaction_entropy_at_298_K_J_mol_K": -58.0, "ωB97M-V_reaction_free_energy_at_1_bar_kJ_mol": {"100 °C": -64.8, "200 °C": -59.4, "300 °C": -54.2, "400 °C": -49.3}, "paths": [{"whole_spin": "singlet", "tries": 128, "path": "The lowest found. A lower one may exist.", "stages": [{"saddle_between": "the reactants' complex and the products' complex, by descents on the potential, whose saddle is like this one", "imaginary_mode_cm-1": "1222i", "enthalpy_over_the_free_reactants_at_298_K_kJ_mol": {"ωB97M-V": -4.3, "PW6B95-D3(BJ)": -6.6, "PBE0-D3(BJ)": -17.4, "r²SCAN-D4": -27.5, "CCSD(T)": -4.4, "range": "23.2 kJ/mol, 193% of their mean size", "signs": "agree"}, "of_which_zero_point_kJ_mol": -5.2, "entropy_at_298_K_J_mol_K": -172.8, "parting": ["Al–H 1.87 Å, order 0.43", "H–N 1.43 Å, order 0.25"], "forming": ["Al–N 1.91 Å, order 0.70", "H–H 0.99 Å, order 0.50"], "other_bonds_between_the_two": ["Al–H 1.80 Å, order 0.24"], "charge_on_the_first_reactants_atoms_e": 0.0, "structure_Å": "Al 0.00 0.00 0.00; C 1.50 -1.11 -0.59; H 2.03 -1.54 0.28; H 2.24 -0.51 -1.15; H 1.19 -1.95 -1.23; C 0.17 1.85 0.60; H 0.53 1.89 1.65; H 0.91 2.40 -0.01; H -0.78 2.41 0.56; H -1.27 -0.02 -1.37; C -1.41 -2.41 0.89; H -2.42 -2.85 0.84; H -0.80 -2.85 0.08; H -0.96 -2.72 1.85; N -1.46 -0.96 0.76; H -1.63 -0.50 -0.58; C -2.35 -0.33 1.72; H -1.99 -0.44 2.76; H -3.37 -0.76 1.67; H -2.43 0.75 1.50"}], "lowest_complexes_found": [{"what": "the reactants' complex", "enthalpy_over_the_free_reactants_at_298_K_kJ_mol": {"ωB97M-V": -121.4, "PW6B95-D3(BJ)": -117.9, "PBE0-D3(BJ)": -121.3, "r²SCAN-D4": -123.7, "range": "5.8 kJ/mol, 5% of their mean size", "signs": "agree"}, "entropy_at_298_K_J_mol_K": -173.4, "parting": ["Al–H 1.62 Å, order 0.95", "H–N 1.02 Å, order 0.94"], "forming": ["Al–N 2.06 Å, order 0.48", "H–H 2.81 Å, order 0.00"], "charge_on_the_first_reactants_atoms_e": -0.33}]}], "rates": {"°C": [100, 200, 300, 400], "log10_rate_constant_cm3_per_molecule_and_s": {"ωB97M-V": [-14.9, -14.8, -14.7, -14.6], "PW6B95-D3(BJ)": [-14.5, -14.5, -14.5, -14.5], "PBE0-D3(BJ)": [-13.0, -13.4, -13.5, -13.6], "r²SCAN-D4": [-11.6, -12.2, -12.6, -12.8], "CCSD(T)": [-14.8, -14.8, -14.7, -14.6], "range": [3.3, 2.6, 2.1, 1.8]}, "ωB97M-V_log10_chance_per_collision": [-5.5, -5.5, -5.5, -5.4], "ωB97M-V_limited_at_300_°C_by": "a saddle", "ωB97M-V_tunnelling_factor_at_the_highest_saddle": [1.0, 1.0, 1.0, 1.0]}, "run_times": ["search over shapes, conformers and spins, with the learned potential OrbMol-v2, 4 runs (2 to 18 atoms): 12 to 38 s each on 4 vCPUs (AMD EPYC, Intel Xeon).", "ωB97X-D3(BJ) relaxations and vibrations, and single points in four functionals, in PySCF, 3 runs (2 to 10 atoms): 8 to 106 s each on 4 vCPUs (AMD EPYC).", "ωB97X-D3(BJ) relaxations and vibrations, and single points in four functionals, in PySCF (18 atoms): 494 s on 8 vCPUs (Intel Xeon).", "search for a reaction's path, with the learned potential OrbMol-v2, 2 runs (20 atoms): 430 to 502 s each on 16 vCPUs (AMD EPYC).", "ωB97X-D3(BJ) saddle search and vibrations, and single points in four functionals, in PySCF (20 atoms): 582 s on 8 vCPUs (AMD EPYC).", "ωB97X-D3(BJ) relaxation of a complex, its vibrations, and single points in four functionals, in PySCF (20 atoms): 922 s on 8 vCPUs (AMD EPYC).", "CCSD(T) in a triple-zeta basis, and MP2 in that and a quadruple-zeta one, in PySCF, 2 runs (18 to 20 atoms): 1,502 to 2,837 s each on 16 vCPUs (AMD EPYC).", "CCSD(T) in a triple-zeta basis, and MP2 in that and a quadruple-zeta one, in PySCF, 3 runs (2 to 10 atoms): 4 to 158 s each on 4 vCPUs (AMD EPYC)."]}